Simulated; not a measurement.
{"material": "Fm-3m HfN(100) on Fd-3m Si(111)", "family": "metals on semiconductors and insulators", "design": {"substrate": "Si", "film": "HfN", "fit": 1}, "method": "One abrupt interface between two stoichiometric slabs in vacuum, at 0 K, with the film strained to the substrate. Indices are on the axes of each space group's standard setting. Each crystal was relaxed beforehand in r²SCAN+rVV10 in VASP. The learned potential PET-MAD ranked its faces and endings, and with D3 chose the arrangement, and but for magnetic metals and some other magnets set the film's thinning and inner displacements and each slab's far face, which DFT holds as they are. r²SCAN+rVV10 in our DFT code (PAW, 480 eV, dipole correction) relaxed up to 6 Å on each side of the interface, and the same atoms of each slab alone, for up to three pairs of endings. The values are those of the pair with the highest work of separation less the cost of its two cuts, which is the potential's less what the bare slabs gain in DFT. Band edges are those of the unstrained bulk crystals in HSE06, plus any spin–orbit shift from r²SCAN in VASP, lined up by the atoms' potentials in each slab's middle, and followed to the interface along any field there.", "check_against_measurements": {"summary": "The barriers were compared with published measurements on 249 pairs, whatever face was measured and with a pair's two barriers related by its measured gap, and were 0.45 eV off for electrons and 0.53 for holes (root mean square), with the largest misses on wide gaps. Their differences between two substrates under one metal beat predicting none, though for electrons only narrowly without the gaps of over 5 eV, but those between two metals on one substrate didn't: they were 0.44 eV off against 0.38, though 70% of those measured at 0.2 eV or more had the right sign. The works were compared with those of 62 pairs, mostly from liquid drops on ceramics or glass and then raised by 28% (the median by which the solid metals' calculated surface energies exceed their liquids' measured surface tensions), and were 0.76 J/m² too high on average, most of all on nitrides, SiC and diamond, and their differences were worse than predicting none (1.04 against 0.54 J/m²). The dipole is unchecked. Where two metals' barriers were calculated to differ by 0.65 eV or more, the measured difference was typically a third of that, so a ranking of metals is the calculation's, and may not hold in real contacts. The 25 electron barriers that were calculated at 0.6 eV or less, with 1.5 eV or more for holes, were 0.5 eV too low on average. About a fifth of the library was added after this comparison: most of its magnets, ordered alloys and semimetals, every crystal of over 24 atoms, and those with Pr, Nd or a noble gas. Eleven electron barriers with those metals, seven of them Cr's, were then 0.77 eV off, or 0.43 without Cr on BN, which was 2.2 eV too low. Three more were stopped unfinished.", "properties": {"electron barrier": {"bar": "missed, with an error in a change of substrate of 0.63 eV, against a bar of 0.40 and 1.31 for predicting no change", "least_change_taken_as_resolved": "0.65 eV"}, "hole barrier": {"bar": "missed, with an error in a change of substrate of 0.80 eV, against a bar of 0.40 and 1.71 for predicting no change", "least_change_taken_as_resolved": "0.8 eV"}}, "failed": {"a barrier's change between two metals on one substrate": "an error of 0.44 eV, against a bar of 0.40 and 0.38 for predicting no change", "work of separation": "an error in a change of 1.04 J/m², against a bar of 0.45 and 0.54 for predicting no change"}}, "warnings": ["Nothing tests how far the two crystals would react in time, or whether this interface could be grown. Other faces, endings or oxygen contents can give very different values."], "caution": "Some of these results are doubtful; see the notes after them.", "substrate": {"formula": "Si", "space_group": "Fd-3m", "lattice_lengths_A": [5.431, 5.431, 5.431], "face": "(111)", "cells_in_the_ending": 1, "outer_planes_before_relaxing": "Si, Si at 0.8 Å", "hse06_gap_eV": 1.12, "r2scan_rvv10_gap_without_spin_orbit_coupling_eV": 0.72, "spin_orbit_coupling_included": false}, "film": {"formula": "HfN", "space_group": "Fm-3m", "lattice_lengths_A": [4.514, 4.514, 4.514], "face": "(100)", "cells_in_the_ending": 1, "outer_planes_before_relaxing": "HfN, HfN at 2.3 Å", "on_the_relaxed_bare_face": "each element's outermost atom lies at a depth of 0.0 Å for N and 0.2 Å for Hf", "note": "The lattice lengths are the unstrained crystal's, and the bare levels the strained film's.", "bare_work_function_eV": 2.24}, "fit": "6 cells of HfN(100) on 5 of Si(111), with [01-1] along [1-21], in 63.9 Å² and 157 atoms; the film is strained by +4.2% and +0.3% in the plane and −0.5% along its normal", "values": {"electron_barrier_eV": 0.89, "hole_barrier_eV": 0.23, "shortest_distance_across_A": 2.72}, "standard_errors": {"electron_barrier_eV": 0.2, "hole_barrier_eV": 0.2}, "definitions": {"electron_barrier_eV": "The substrate's conduction edge less the Fermi level.", "hole_barrier_eV": "The Fermi level less the substrate's valence edge.", "shortest_distance_across_A": "The shortest distance between an atom of the substrate and one of the film.", "standard_errors": "Rough allowances for tied endings, a field in a slab, charge in r²SCAN's bands or a semimetal's gap on the k-mesh. They aren't statistical, and leave out the method's own error."}, "search": ["the learned potential PET-MAD, with D3's dispersion, relaxed 32 placings, and has a work of separation of 2.27 J/m² for this one", "Si ends, before relaxing and in one cell of its face, in Si, Si at 0.8 Å", "HfN ends, before relaxing and in one cell of its face, in HfN, HfN at 2.3 Å", "the far face of Si, away from the interface, is capped with hydrogen, which the count of atoms includes"], "bonding": "shortest distance across 2.72 Å (Hf–Si, the film's atom first); contacts within 1.17 times their covalent radii and 0.7 Å of both atoms' shortest: Hf–Si 11.0 per nm² at 2.72–3.12 Å", "structure": {"cell_A": [[0.0, 6.652, 0.0], [-9.601, -3.326, 0.0], [0.0, 0.0, 51.84]], "symbols": "Si Si Si Si Si Si Si Si Si Si Si Si Si Si Si Si H Si Si Si Si Si Si Si Si Si Si Si Si Si Si Si Si H Si Si Si Si Si Si Si Si Si Si Si Si Si Si Si Si H Si Si Si Si Si Si Si Si Si Si Si Si Si Si Si Si H Si Si Si Si Si Si Si Si Si Si Si Si Si Si Si Si H Hf N Hf N Hf N Hf N Hf N Hf N Hf N Hf N Hf N Hf N Hf N Hf N Hf N Hf N Hf N Hf N Hf N Hf N Hf N Hf N Hf N Hf N Hf N Hf N Hf N Hf N Hf N Hf N Hf N Hf N Hf N Hf N Hf N Hf N Hf N Hf N", "substrate_atoms": 85, "positions_from_the_learned_potential_A": [[-7.67, 0.0, 8.3], [-5.75, 1.11, 9.06], [-5.75, 1.11, 11.41], [-7.67, 2.22, 12.19], [-7.68, 2.22, 14.53], [-7.68, 0.0, 15.32], [-7.68, 0.0, 17.67], [-5.76, 1.11, 18.45], [-5.76, 1.11, 20.81], [-7.68, 2.22, 21.59], [-7.68, 2.22, 23.94], [-7.68, 0.0, 24.73], [-7.69, 0.0, 27.08], [-5.78, 1.11, 27.88], [-5.78, 1.06, 30.24], [-7.7, 2.22, 31.06], [-7.67, 0.01, 6.81], [-3.83, 0.0, 8.3], [-1.91, 1.11, 9.06], [-1.91, 1.11, 11.41], [-3.83, 2.22, 12.19], [-3.84, 2.22, 14.53], [-3.84, 0.0, 15.32], [-3.84, 0.0, 17.67], [-1.92, 1.11, 18.45], [-1.92, 1.11, 20.81], [-3.84, 2.22, 21.59], [-3.84, 2.22, 23.94], [-3.84, 0.0, 24.73], [-3.86, -0.0, 27.08], [-1.93, 1.1, 27.83], [-1.94, 1.07, 30.16], [-3.84, 2.17, 31.03], [-3.83, 0.01, 6.81], [-5.75, 3.33, 8.3], [-3.83, 4.44, 9.06], [-3.83, 4.44, 11.41], [-5.75, -1.11, 12.19], [-5.76, -1.11, 14.53], [-5.76, 3.33, 15.32], [-5.76, 3.33, 17.67], [-3.84, 4.43, 18.45], [-3.84, 4.43, 20.81], [-5.76, -1.11, 21.59], [-5.76, -1.11, 23.94], [-5.76, 3.33, 24.73], [-5.75, 3.33, 27.08], [-3.84, 4.44, 27.88], [-3.84, 4.39, 30.24], [-5.79, -1.16, 31.03], [-5.75, 3.33, 6.81], [-9.59, -3.32, 8.3], [-7.67, -2.21, 9.06], [-7.67, -2.21, 11.41], [-9.59, -1.11, 12.19], [-0.0, 2.22, 14.53], [-9.6, 3.33, 15.32], [-9.6, 3.33, 17.67], [-7.68, -2.22, 18.45], [-7.68, -2.22, 20.81], [0.0, 2.22, 21.59], [0.0, 2.22, 23.94], [-9.6, -3.33, 24.73], [-0.01, 6.65, 27.07], [-7.68, -2.23, 27.83], [-7.69, -2.25, 30.16], [-0.01, 2.14, 30.99], [-9.59, -3.32, 6.81], [-1.91, 3.33, 8.3], [-9.59, 1.11, 9.06], [-9.59, 1.11, 11.41], [-1.91, 5.55, 12.19], [-1.92, 5.54, 14.53], [-1.92, 3.33, 15.32], [-1.92, 3.33, 17.67], [-0.0, 4.43, 18.45], [-0.0, 4.43, 20.81], [-1.92, 5.54, 21.59], [-1.92, 5.54, 23.94], [-1.92, 3.33, 24.73], [-1.92, 3.33, 27.08], [-0.01, 4.44, 27.89], [-0.01, 4.37, 30.26], [-1.93, 5.55, 31.06], [-1.91, 3.33, 6.81], [-4.79, 3.81, 44.85], [-3.19, 2.14, 45.03], [-3.2, 2.14, 42.71], [-4.79, 3.81, 42.74], [-4.8, 3.81, 40.47], [-3.2, 2.15, 40.47], [-3.2, 2.14, 38.24], [-4.8, 3.81, 38.25], [-4.8, 3.8, 36.0], [-3.2, 2.14, 35.95], [-3.19, 2.13, 33.72], [-4.8, 3.8, 33.83], [-4.79, 0.48, 44.85], [-3.19, 5.47, 45.03], [-3.2, 5.47, 42.71], [-4.79, 0.48, 42.74], [-4.8, 0.48, 40.47], [-3.2, 5.47, 40.47], [-3.19, 5.47, 38.23], [-4.8, 0.48, 38.25], [-4.8, 0.48, 36.0], [-3.19, 5.47, 35.89], [-3.2, 5.45, 33.66], [-4.79, 0.47, 33.83], [-7.99, 3.81, 44.85], [-6.39, 2.14, 45.03], [-6.4, 2.14, 42.71], [-7.99, 3.81, 42.74], [-8.0, 3.81, 40.47], [-6.4, 2.15, 40.47], [-6.4, 2.14, 38.23], [-8.0, 3.81, 38.25], [-8.01, 3.79, 36.0], [-6.4, 2.14, 35.88], [-6.4, 2.13, 33.64], [-7.99, 3.86, 33.84], [-7.99, 0.48, 44.85], [-6.39, -1.18, 45.03], [-6.4, -1.18, 42.71], [-7.99, 0.48, 42.74], [-8.0, 0.48, 40.47], [-6.4, -1.18, 40.47], [-6.4, -1.18, 38.24], [-8.0, 0.48, 38.25], [-8.0, 0.49, 36.0], [-6.39, -1.18, 35.95], [-6.4, -1.19, 33.73], [-7.99, 0.43, 33.82], [-1.59, 0.48, 44.85], [-9.59, 2.14, 45.03], [-9.6, 2.14, 42.71], [-1.59, 0.48, 42.74], [-1.6, 0.48, 40.47], [-9.6, 2.15, 40.47], [-9.6, 2.14, 38.23], [-1.6, 0.48, 38.25], [-1.59, 0.47, 36.0], [-9.6, 2.14, 35.85], [-0.0, 5.46, 33.55], [-1.6, 0.53, 33.84], [-1.59, 3.81, 44.85], [-9.59, -1.18, 45.03], [-9.6, -1.18, 42.71], [-1.59, 3.81, 42.74], [-1.6, 3.81, 40.47], [-9.6, -1.18, 40.47], [-9.6, -1.18, 38.24], [-1.6, 3.8, 38.25], [-1.59, 3.82, 36.0], [-9.6, -1.18, 35.97], [-9.6, -1.19, 33.73], [-1.6, 3.75, 33.82]], "relaxed_positions_A": [[-7.67, 0.0, 8.3], [-5.75, 1.11, 9.06], [-5.75, 1.11, 11.41], [-7.67, 2.22, 12.19], [-7.68, 2.22, 14.53], [-7.68, 0.0, 15.32], [-7.68, 0.0, 17.67], [-5.76, 1.11, 18.45], [-5.76, 1.11, 20.81], [-7.68, 2.22, 21.59], [-7.68, 2.22, 23.94], [-7.68, 0.0, 24.73], [-7.69, -0.0, 27.09], [-5.78, 1.11, 27.87], [-5.78, 1.06, 30.24], [-7.7, 2.21, 31.07], [-7.67, 0.01, 6.81], [-3.83, 0.0, 8.3], [-1.91, 1.11, 9.06], [-1.91, 1.11, 11.41], [-3.83, 2.22, 12.19], [-3.84, 2.22, 14.53], [-3.84, 0.0, 15.32], [-3.84, 0.0, 17.67], [-1.92, 1.11, 18.45], [-1.92, 1.11, 20.81], [-3.84, 2.22, 21.59], [-3.84, 2.22, 23.94], [-3.84, 0.0, 24.73], [-3.86, -0.01, 27.08], [-1.93, 1.09, 27.84], [-1.93, 1.06, 30.18], [-3.84, 2.17, 31.02], [-3.83, 0.01, 6.81], [-5.75, 3.33, 8.3], [-3.83, 4.44, 9.06], [-3.83, 4.44, 11.41], [-5.75, -1.11, 12.19], [-5.76, -1.11, 14.53], [-5.76, 3.33, 15.32], [-5.76, 3.33, 17.67], [-3.84, 4.43, 18.45], [-3.84, 4.43, 20.81], [-5.76, -1.11, 21.59], [-5.76, -1.11, 23.94], [-5.76, 3.33, 24.73], [-5.75, 3.32, 27.08], [-3.83, 4.44, 27.88], [-3.83, 4.39, 30.24], [-5.76, -1.16, 31.02], [-5.75, 3.33, 6.81], [-9.59, -3.32, 8.3], [-7.67, -2.21, 9.06], [-7.67, -2.21, 11.41], [-9.59, -1.11, 12.19], [0.0, 2.22, 14.53], [-9.6, 3.33, 15.32], [-9.6, 3.33, 17.67], [-7.68, -2.22, 18.45], [-7.68, -2.22, 20.81], [0.0, 2.22, 21.59], [0.0, 2.22, 23.94], [-9.6, -3.33, 24.73], [-0.0, 6.64, 27.07], [-7.68, -2.23, 27.84], [-7.68, -2.26, 30.18], [-0.0, 2.15, 30.99], [-9.59, -3.32, 6.81], [-1.91, 3.33, 8.3], [-9.59, 1.11, 9.06], [-9.59, 1.11, 11.41], [-1.91, 5.55, 12.19], [-1.92, 5.54, 14.53], [-1.92, 3.33, 15.32], [-1.92, 3.33, 17.67], [0.0, 4.43, 18.45], [0.0, 4.43, 20.81], [-1.92, 5.54, 21.59], [-1.92, 5.54, 23.94], [-1.92, 3.33, 24.73], [-1.92, 3.32, 27.09], [-0.0, 4.44, 27.87], [-0.0, 4.38, 30.25], [-1.9, 5.53, 31.07], [-1.91, 3.33, 6.81], [-4.79, 3.81, 44.83], [-3.19, 2.15, 45.01], [-3.19, 2.15, 42.69], [-4.79, 3.81, 42.71], [-4.8, 3.81, 40.45], [-3.2, 2.15, 40.45], [-3.21, 2.15, 38.21], [-4.8, 3.81, 38.25], [-4.8, 3.81, 36.0], [-3.2, 2.15, 35.93], [-3.2, 2.15, 33.69], [-4.8, 3.81, 33.83], [-4.79, 0.48, 44.83], [-3.19, 5.47, 45.01], [-3.19, 5.47, 42.69], [-4.79, 0.48, 42.71], [-4.8, 0.48, 40.45], [-3.2, 5.47, 40.45], [-3.18, 5.47, 38.2], [-4.8, 0.48, 38.25], [-4.8, 0.48, 36.0], [-3.19, 5.48, 35.86], [-3.18, 5.48, 33.63], [-4.79, 0.49, 33.83], [-7.99, 3.81, 44.83], [-6.39, 2.15, 45.01], [-6.4, 2.15, 42.69], [-7.99, 3.81, 42.71], [-8.0, 3.81, 40.45], [-6.4, 2.15, 40.45], [-6.41, 2.15, 38.2], [-8.0, 3.82, 38.25], [-8.0, 3.8, 35.99], [-6.4, 2.15, 35.86], [-6.41, 2.15, 33.63], [-8.0, 3.88, 33.83], [-7.99, 0.48, 44.83], [-6.39, -1.18, 45.01], [-6.4, -1.18, 42.69], [-7.99, 0.48, 42.71], [-8.0, 0.48, 40.45], [-6.4, -1.18, 40.45], [-6.38, -1.18, 38.21], [-8.0, 0.47, 38.25], [-8.0, 0.49, 36.0], [-6.4, -1.17, 35.93], [-6.39, -1.18, 33.69], [-7.99, 0.43, 33.81], [-1.59, 0.48, 44.83], [-9.59, 2.15, 45.01], [-9.6, 2.15, 42.69], [-1.59, 0.48, 42.71], [-1.6, 0.48, 40.45], [-9.6, 2.15, 40.45], [-9.6, 2.15, 38.2], [-1.6, 0.5, 38.25], [-1.59, 0.47, 35.99], [-9.6, 2.15, 35.81], [0.0, 5.46, 33.54], [-1.6, 0.55, 33.83], [-1.59, 3.81, 44.83], [-9.59, -1.18, 45.01], [-9.6, -1.18, 42.69], [-1.59, 3.81, 42.71], [-1.6, 3.81, 40.45], [-9.6, -1.18, 40.45], [-9.6, -1.18, 38.21], [-1.6, 3.8, 38.25], [-1.59, 3.82, 36.0], [-9.6, -1.18, 35.95], [-9.6, -1.18, 33.7], [-1.6, 3.76, 33.81]], "largest_force_eV_per_A": 0.027}, "notes_on_the_results": {"warnings": ["Alone, the slab of Si has states deep in its gap, as a face that isn't fully reconstructed does. Its bare levels, the dipole and the work may therefore be far from a real surface's, and so may the line-up where the crystals hardly bond.", "The Fermi level has reached r²SCAN's own valence band, whose carriers hold it back, so the barriers are less sure. The edges are read just behind the relaxed atoms."]}, "run_times": ["structure search with the learned potential PET-MAD and D3 (157 atoms): 242 s on 16 vCPUs (AMD EPYC).", "r²SCAN+rVV10 potentials and edges of a bulk crystal in our DFT code (2 atoms): 5 s on 16 vCPUs (Intel Xeon).", "HSE06 band edges of a bulk crystal in our DFT code (2 atoms): 6 s on 16 vCPUs (Intel Xeon).", "r²SCAN+rVV10 relaxation of a slab in our DFT code, 3 runs (72 to 157 atoms): 76 to 479 s each on 16 vCPUs (Intel Xeon).", "r²SCAN+rVV10 single point of a slab in our DFT code, 3 runs (72 to 157 atoms): 121 to 1,071 s each on 16 vCPUs (Intel Xeon)."]}